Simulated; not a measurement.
{"material": "Pm-3m BaNbO₃(110) on Pmc2₁ AlInN₂(100) [wurtzite (11-20)]", "family": "metals on semiconductors and insulators", "design": {"substrate": "AlInN2", "film": "BaNbO3", "fit": 1}, "method": "One abrupt interface between two stoichiometric slabs in vacuum, at 0 K, with the film strained to the substrate. Indices are on the axes of each space group's standard setting. Each crystal was relaxed beforehand in r²SCAN+rVV10 in VASP. The learned potential PET-MAD ranked its faces and endings, and with D3 chose the arrangement, and but for magnetic metals and some other magnets set the film's thinning and inner displacements and each slab's far face, which DFT holds as they are. r²SCAN+rVV10 in our DFT code (PAW, 480 eV, dipole correction) relaxed up to 6 Å on each side of the interface, and the same atoms of each slab alone, for up to three pairs of endings. The values are those of the pair with the highest work of separation less the cost of its two cuts, which is the potential's less what the bare slabs gain in DFT. Band edges are those of the unstrained bulk crystals in HSE06, plus any spin–orbit shift from r²SCAN in VASP, lined up by the atoms' potentials in each slab's middle, and followed to the interface along any field there.", "check_against_measurements": {"summary": "The barriers were compared with published measurements on 249 pairs, whatever face was measured and with a pair's two barriers related by its measured gap, and were 0.45 eV off for electrons and 0.53 for holes (root mean square), with the largest misses on wide gaps. Their differences between two substrates under one metal beat predicting none, though for electrons only narrowly without the gaps of over 5 eV, but those between two metals on one substrate didn't: they were 0.44 eV off against 0.38, though 70% of those measured at 0.2 eV or more had the right sign. The works were compared with those of 62 pairs, mostly from liquid drops on ceramics or glass and then raised by 28% (the median by which the solid metals' calculated surface energies exceed their liquids' measured surface tensions), and were 0.76 J/m² too high on average, most of all on nitrides, SiC and diamond, and their differences were worse than predicting none (1.04 against 0.54 J/m²). The dipole is unchecked. Where two metals' barriers were calculated to differ by 0.65 eV or more, the measured difference was typically a third of that, so a ranking of metals is the calculation's, and may not hold in real contacts. The 25 electron barriers that were calculated at 0.6 eV or less, with 1.5 eV or more for holes, were 0.5 eV too low on average. About a fifth of the library was added after this comparison: most of its magnets, ordered alloys and semimetals, every crystal of over 24 atoms, and those with Pr, Nd or a noble gas. Eleven electron barriers with those metals, seven of them Cr's, were then 0.77 eV off, or 0.43 without Cr on BN, which was 2.2 eV too low. Three more were stopped unfinished.", "properties": {"electron barrier": {"bar": "missed, with an error in a change of substrate of 0.63 eV, against a bar of 0.40 and 1.31 for predicting no change", "least_change_taken_as_resolved": "0.65 eV"}, "hole barrier": {"bar": "missed, with an error in a change of substrate of 0.80 eV, against a bar of 0.40 and 1.71 for predicting no change", "least_change_taken_as_resolved": "0.8 eV"}}, "failed": {"a barrier's change between two metals on one substrate": "an error of 0.44 eV, against a bar of 0.40 and 0.38 for predicting no change", "work of separation": "an error in a change of 1.04 J/m², against a bar of 0.45 and 0.54 for predicting no change"}}, "known_limit": "Against measurements of liquid metals on crystals with a gap, this method's works of separation did worse than predicting no change. They are those of ideal, clean faces, and can be many times the measured ones, above all on diamond, SiC and nitrides.", "warnings": ["Under this face, AlInN₂'s ordered cell has planes with unlike shares of In and Al, where a random alloy's are alike. So its bare levels and the values belong to this ordering and ending, and needn't be the alloy's.", "BaNbO₃ is taken to have no magnetic order, and so has no spin here, whether or not r²SCAN would give it a moment.", "AlInN₂ is a small ordered cell, which stands for a crystal whose mixed atoms are usually disordered. Its gap and band edges may differ from a random one's by a few tenths of an eV.", "Nothing tests how far the two crystals would react in time, or whether this interface could be grown. Other faces, endings or oxygen contents can give very different values."], "caution": "Some of these results are doubtful; see the notes after them.", "substrate": {"formula": "AlInN2", "space_group": "Pmc2_1", "lattice_lengths_A": [3.288, 5.762, 5.368], "face": "(100)", "cells_in_the_ending": 1, "outer_planes_before_relaxing": "Al₂N₂, In₂N₂ at 1.6 Å", "on_the_relaxed_bare_face": "each element's outermost atom lies at a depth of 0.0 Å for N, 0.3 Å for Al and 1.6 Å for In", "hse06_gap_eV": 2.51, "r2scan_rvv10_gap_without_spin_orbit_coupling_eV": 1.75, "spin_orbit_coupling_included": true, "bare_ionisation_energy_eV": 6.79, "bare_electron_affinity_eV": 4.27}, "film": {"formula": "BaNbO3", "space_group": "Pm-3m", "lattice_lengths_A": [4.087, 4.087, 4.087], "face": "(110)", "cells_in_the_ending": 1, "outer_planes_before_relaxing": "O, BaNbO at 1.4 Å, O₂ at 2.9 Å (the cut goes through a plane of O₂, and leaves it partly filled, with O)", "on_the_relaxed_bare_face": "each element's outermost atom lies at a depth of 0.0 Å for O, 1.1 Å for Ba and 1.2 Å for Nb", "note": "The lattice lengths are the unstrained crystal's, and the bare levels the strained film's.", "bare_work_function_eV": 3.17}, "fit": "4 cells of BaNbO₃(110) on 3 of AlInN₂(100), with [1-10] along [010], in 92.8 Å² and 224 atoms; the film is strained by −0.3% and −1.5% in the plane and +0.8% along its normal", "values": {"electron_barrier_eV": 0.13, "hole_barrier_eV": 2.39, "work_of_separation_J_per_m2": 1.9, "shortest_distance_across_A": 1.8, "interface_dipole_eV": -1.24}, "standard_errors": {"electron_barrier_eV": 0.2, "hole_barrier_eV": 0.2, "interface_dipole_eV": 0.2}, "definitions": {"electron_barrier_eV": "The substrate's conduction edge less the Fermi level.", "hole_barrier_eV": "The Fermi level less the substrate's valence edge.", "work_of_separation_J_per_m2": "The energy to part the interface into two relaxed slabs, with the film still strained.", "shortest_distance_across_A": "The shortest distance between an atom of the substrate and one of the film.", "interface_dipole_eV": "How far joining raises the film's levels against the substrate's, from where a common vacuum level puts them.", "standard_errors": "Rough allowances for tied endings, a field in a slab, charge in r²SCAN's bands or a semimetal's gap on the k-mesh. They aren't statistical, and leave out the method's own error."}, "search": ["the learned potential PET-MAD, with D3's dispersion, relaxed 32 placings of 2 pairs of endings, and has a work of separation of 2.00 J/m² for this one", "AlInN₂ ends, before relaxing and in one cell of its face, in Al₂N₂, In₂N₂ at 1.6 Å", "BaNbO₃ ends, before relaxing and in one cell of its face, in O, BaNbO at 1.4 Å, O₂ at 2.9 Å (the cut goes through a plane of O₂, and leaves it partly filled, with O)", "AlInN₂'s indices are on its ordered cell's axes, and its (100) is the (11-20) face of its parent wurtzite"], "other_endings": ["in the same DFT with AlInN₂ ending in In₂N₂, Al₂N₂ at 1.6 Å, which ranks 0.38 J/m² behind: electron barrier 0.12 eV, hole barrier 2.40 eV, dipole −0.15 eV and work of separation 1.52 J/m², with a bare ionisation energy of 5.72 eV for AlInN₂ and Nb–N nearest across (its joined cell's furthest atom, of N, moved 1.46 Å; less sure, for charge in r²SCAN's own bands and a rearranged joined cell)"], "bonding": "shortest distance across 1.80 Å (O–Al, the film's atom first); contacts within 1.17 times their covalent radii and 0.7 Å of both atoms' shortest: O–Al 5.4 per nm² at 1.80–1.91 Å, Nb–N 2.2 per nm² at 2.14–2.37 Å, Ba–N 5.4 per nm² at 2.57–2.99 Å, Ba–Al 1.1 per nm² at 3.16 Å", "structure": {"cell_A": [[0.0, 5.762, 0.0], [-16.105, 0.0, 0.0], [0.0, 0.0, 44.8]], "symbols": "In In N N Al Al N N In In N N Al Al N N In In N N Al Al N N In In N N Al Al N N In In N N Al Al N N In In N N Al Al N N In In N N Al Al N N In In N N Al Al N N In In N N Al Al N N In In N N Al Al N N In In N N Al Al N N In In N N Al Al N N In In N N Al Al N N In In N N Al Al N N In In N N Al Al N N In In N N Al Al N N In In N N Al Al N N In In N N Al Al N N O Ba Nb O O O Ba Nb O O O Ba Nb O O O Ba Nb O O O Ba Nb O O O Ba Nb O O O Ba Nb O O O Ba Nb O O O Ba Nb O O O Ba Nb O O O Ba Nb O O O Ba Nb O O O Ba Nb O O O Ba Nb O O O Ba Nb O O O Ba Nb O O", "substrate_atoms": 144, "positions_from_the_learned_potential_A": [[-10.67, 4.85, 7.23], [-7.98, 0.91, 7.24], [-8.61, 4.69, 7.2], [-5.93, 1.07, 7.19], [-8.06, 3.81, 8.76], [-10.75, 1.95, 8.76], [-6.18, 3.65, 8.74], [-8.87, 2.11, 8.74], [-10.75, 4.75, 10.42], [-8.06, 1.01, 10.42], [-8.56, 4.67, 10.42], [-5.88, 1.1, 10.42], [-8.04, 3.81, 12.05], [-10.73, 1.96, 12.05], [-6.16, 3.65, 12.05], [-8.85, 2.11, 12.05], [-10.73, 4.75, 13.7], [-8.05, 1.01, 13.7], [-8.55, 4.67, 13.7], [-5.87, 1.09, 13.7], [-8.04, 3.81, 15.34], [-10.73, 1.96, 15.34], [-6.16, 3.65, 15.34], [-8.85, 2.11, 15.34], [-10.73, 4.75, 16.99], [-8.05, 1.01, 16.99], [-8.55, 4.67, 16.99], [-5.87, 1.09, 16.99], [-8.04, 3.81, 18.63], [-10.73, 1.96, 18.63], [-6.16, 3.65, 18.63], [-8.85, 2.11, 18.63], [-10.73, 4.75, 20.27], [-8.05, 1.01, 20.27], [-8.55, 4.67, 20.27], [-5.87, 1.09, 20.27], [-8.05, 3.83, 21.91], [-10.71, 1.96, 21.88], [-6.16, 3.68, 22.0], [-8.84, 2.13, 21.91], [-10.76, 4.75, 23.67], [-8.09, 1.06, 23.58], [-8.56, 4.74, 23.58], [-5.93, 1.11, 23.49], [-8.16, 3.88, 25.16], [-10.65, 1.96, 25.06], [-6.29, 3.68, 25.66], [-8.87, 2.23, 25.14], [-5.3, 4.85, 7.23], [-2.61, 0.91, 7.24], [-3.24, 4.69, 7.2], [-0.56, 1.07, 7.19], [-2.69, 3.81, 8.76], [-5.38, 1.95, 8.76], [-0.81, 3.65, 8.74], [-3.5, 2.11, 8.74], [-5.38, 4.75, 10.42], [-2.69, 1.01, 10.42], [-3.19, 4.67, 10.42], [-0.51, 1.1, 10.42], [-2.67, 3.81, 12.05], [-5.36, 1.96, 12.05], [-0.8, 3.65, 12.05], [-3.48, 2.11, 12.05], [-5.36, 4.75, 13.7], [-2.68, 1.01, 13.7], [-3.18, 4.67, 13.7], [-0.5, 1.09, 13.7], [-2.67, 3.81, 15.34], [-5.36, 1.96, 15.34], [-0.8, 3.65, 15.34], [-3.48, 2.11, 15.34], [-5.36, 4.75, 16.99], [-2.68, 1.01, 16.99], [-3.18, 4.67, 16.99], [-0.5, 1.09, 16.99], [-2.67, 3.81, 18.63], [-5.36, 1.96, 18.63], [-0.8, 3.65, 18.63], [-3.48, 2.11, 18.63], [-5.36, 4.75, 20.27], [-2.68, 1.01, 20.27], [-3.18, 4.67, 20.27], [-0.5, 1.09, 20.27], [-2.66, 3.81, 21.87], [-5.34, 1.97, 21.89], [-0.77, 3.65, 21.95], [-3.46, 2.1, 21.96], [-5.37, 4.79, 23.63], [-2.74, 1.07, 23.72], [-3.22, 4.74, 23.43], [-0.53, 1.0, 23.43], [-2.66, 3.8, 24.94], [-5.51, 1.97, 25.07], [-0.88, 3.42, 25.17], [-3.69, 2.3, 25.28], [-16.03, 4.85, 7.23], [-13.35, 0.91, 7.24], [-13.98, 4.69, 7.2], [-11.29, 1.07, 7.19], [-13.43, 3.81, 8.76], [-0.01, 1.95, 8.76], [-11.55, 3.65, 8.74], [-14.24, 2.11, 8.74], [-0.01, 4.75, 10.42], [-13.43, 1.01, 10.42], [-13.93, 4.67, 10.42], [-11.25, 1.1, 10.42], [-13.41, 3.81, 12.05], [-16.09, 1.96, 12.05], [-11.53, 3.65, 12.05], [-14.22, 2.11, 12.05], [-16.1, 4.75, 13.7], [-13.42, 1.01, 13.7], [-13.92, 4.67, 13.7], [-11.24, 1.09, 13.7], [-13.41, 3.81, 15.34], [-16.09, 1.96, 15.34], [-11.53, 3.65, 15.34], [-14.22, 2.11, 15.34], [-16.1, 4.75, 16.99], [-13.42, 1.01, 16.99], [-13.92, 4.67, 16.99], [-11.24, 1.09, 16.99], [-13.41, 3.81, 18.63], [-16.09, 1.96, 18.63], [-11.53, 3.65, 18.63], [-14.22, 2.11, 18.63], [-16.1, 4.75, 20.27], [-13.42, 1.01, 20.27], [-13.92, 4.67, 20.27], [-11.24, 1.09, 20.27], [-13.39, 3.79, 21.86], [-16.09, 1.95, 21.83], [-11.5, 3.67, 21.98], [-14.2, 2.09, 21.96], [-16.09, 4.74, 23.64], [-13.39, 0.98, 23.63], [-13.88, 4.67, 23.45], [-11.25, 1.09, 23.52], [-13.4, 3.82, 25.04], [-15.89, 2.14, 24.61], [-11.52, 3.64, 25.57], [-14.21, 2.15, 25.28], [-10.58, 3.51, 37.61], [-8.56, 4.91, 36.52], [-10.58, 2.14, 36.4], [-8.56, 1.93, 36.36], [-10.58, 0.46, 34.96], [-10.58, 3.32, 34.82], [-8.57, 1.93, 33.48], [-10.58, 4.83, 33.48], [-8.56, 4.83, 33.47], [-10.58, 3.39, 32.01], [-10.58, 0.51, 32.01], [-8.56, 4.78, 30.48], [-10.55, 1.91, 30.49], [-8.56, 1.95, 30.56], [-10.47, 0.39, 29.05], [-10.49, 3.33, 28.85], [-8.5, 1.76, 27.62], [-10.74, 4.8, 27.42], [-8.6, 4.65, 26.87], [-10.86, 0.67, 26.36], [-14.6, 3.51, 37.61], [-12.59, 4.91, 36.52], [-14.61, 2.14, 36.4], [-12.59, 1.93, 36.36], [-14.6, 0.46, 34.96], [-14.6, 3.32, 34.82], [-12.59, 1.93, 33.48], [-14.6, 4.83, 33.48], [-12.59, 4.83, 33.47], [-14.6, 3.39, 32.01], [-14.6, 0.51, 32.01], [-12.51, 4.81, 30.61], [-14.6, 1.95, 30.6], [-12.57, 1.95, 30.52], [-14.63, 0.57, 29.11], [-14.67, 3.35, 29.1], [-12.67, 1.9, 27.66], [-14.64, 4.85, 27.86], [-12.6, 4.8, 27.97], [-14.33, 4.99, 26.06], [-2.52, 3.51, 37.61], [-0.51, 4.91, 36.52], [-2.53, 2.14, 36.4], [-0.51, 1.93, 36.36], [-2.53, 0.46, 34.96], [-2.52, 3.32, 34.82], [-0.51, 1.93, 33.48], [-2.52, 4.83, 33.48], [-0.51, 4.83, 33.47], [-2.52, 3.39, 32.01], [-2.52, 0.51, 32.01], [-0.52, 4.84, 30.67], [-2.52, 1.96, 30.62], [-0.51, 1.95, 30.61], [-2.52, 0.55, 29.15], [-2.47, 3.37, 29.13], [-0.58, 2.02, 27.63], [-2.5, 4.88, 27.83], [-0.51, 4.91, 27.86], [-2.7, 5.28, 26.06], [-6.55, 3.51, 37.61], [-4.54, 4.91, 36.52], [-6.55, 2.14, 36.4], [-4.54, 1.93, 36.36], [-6.55, 0.46, 34.96], [-6.55, 3.32, 34.82], [-4.54, 1.93, 33.48], [-6.55, 4.83, 33.48], [-4.54, 4.83, 33.47], [-6.55, 3.39, 32.01], [-6.55, 0.51, 32.01], [-4.63, 4.82, 30.59], [-6.58, 1.93, 30.53], [-4.56, 1.96, 30.58], [-6.61, 0.45, 29.1], [-6.64, 3.38, 28.9], [-4.48, 1.94, 27.86], [-6.39, 4.8, 27.33], [-4.54, 4.76, 27.87], [-6.18, 0.75, 26.34]], "relaxed_positions_A": [[-10.67, 4.85, 7.23], [-7.98, 0.91, 7.24], [-8.61, 4.69, 7.2], [-5.93, 1.07, 7.19], [-8.06, 3.81, 8.76], [-10.75, 1.95, 8.76], [-6.18, 3.65, 8.74], [-8.87, 2.11, 8.74], [-10.75, 4.75, 10.42], [-8.06, 1.01, 10.42], [-8.56, 4.67, 10.42], [-5.88, 1.1, 10.42], [-8.04, 3.81, 12.05], [-10.73, 1.96, 12.05], [-6.16, 3.65, 12.05], [-8.85, 2.11, 12.05], [-10.73, 4.75, 13.7], [-8.05, 1.01, 13.7], [-8.55, 4.67, 13.7], [-5.87, 1.09, 13.7], [-8.04, 3.81, 15.34], [-10.73, 1.96, 15.34], [-6.16, 3.65, 15.34], [-8.85, 2.11, 15.34], [-10.73, 4.75, 16.99], [-8.05, 1.01, 16.99], [-8.55, 4.67, 16.99], [-5.87, 1.09, 16.99], [-8.04, 3.81, 18.63], [-10.73, 1.96, 18.63], [-6.16, 3.65, 18.63], [-8.85, 2.11, 18.63], [-10.73, 4.75, 20.27], [-8.05, 1.01, 20.27], [-8.55, 4.67, 20.27], [-5.87, 1.09, 20.27], [-8.05, 3.83, 21.93], [-10.71, 1.96, 21.89], [-6.16, 3.69, 22.0], [-8.84, 2.13, 21.9], [-10.76, 4.74, 23.71], [-8.08, 1.07, 23.6], [-8.58, 4.75, 23.56], [-5.92, 1.1, 23.49], [-8.15, 3.89, 25.18], [-10.67, 1.95, 25.06], [-6.3, 3.71, 25.56], [-8.89, 2.25, 25.13], [-5.3, 4.85, 7.23], [-2.61, 0.91, 7.24], [-3.24, 4.69, 7.2], [-0.56, 1.07, 7.19], [-2.69, 3.81, 8.76], [-5.38, 1.95, 8.76], [-0.81, 3.65, 8.74], [-3.5, 2.11, 8.74], [-5.38, 4.75, 10.42], [-2.69, 1.01, 10.42], [-3.19, 4.67, 10.42], [-0.51, 1.1, 10.42], [-2.67, 3.81, 12.05], [-5.36, 1.96, 12.05], [-0.8, 3.65, 12.05], [-3.48, 2.11, 12.05], [-5.36, 4.75, 13.7], [-2.68, 1.01, 13.7], [-3.18, 4.67, 13.7], [-0.5, 1.09, 13.7], [-2.67, 3.81, 15.34], [-5.36, 1.96, 15.34], [-0.8, 3.65, 15.34], [-3.48, 2.11, 15.34], [-5.36, 4.75, 16.99], [-2.68, 1.01, 16.99], [-3.18, 4.67, 16.99], [-0.5, 1.09, 16.99], [-2.67, 3.81, 18.63], [-5.36, 1.96, 18.63], [-0.8, 3.65, 18.63], [-3.48, 2.11, 18.63], [-5.36, 4.75, 20.27], [-2.68, 1.01, 20.27], [-3.18, 4.67, 20.27], [-0.5, 1.09, 20.27], [-2.68, 3.81, 21.89], [-5.34, 1.98, 21.9], [-0.78, 3.66, 21.94], [-3.46, 2.1, 21.95], [-5.41, 4.76, 23.71], [-2.77, 1.07, 23.76], [-3.25, 4.75, 23.42], [-0.54, 1.0, 23.44], [-2.69, 3.83, 24.94], [-5.53, 1.98, 25.08], [-0.9, 3.43, 25.17], [-3.7, 2.32, 25.28], [-16.03, 4.85, 7.23], [-13.35, 0.91, 7.24], [-13.98, 4.69, 7.2], [-11.29, 1.07, 7.19], [-13.43, 3.81, 8.76], [-0.01, 1.95, 8.76], [-11.55, 3.65, 8.74], [-14.24, 2.11, 8.74], [-0.01, 4.75, 10.42], [-13.43, 1.01, 10.42], [-13.93, 4.67, 10.42], [-11.25, 1.1, 10.42], [-13.41, 3.81, 12.05], [-16.09, 1.96, 12.05], [-11.53, 3.65, 12.05], [-14.22, 2.11, 12.05], [-16.1, 4.75, 13.7], [-13.42, 1.01, 13.7], [-13.92, 4.67, 13.7], [-11.24, 1.09, 13.7], [-13.41, 3.81, 15.34], [-16.09, 1.96, 15.34], [-11.53, 3.65, 15.34], [-14.22, 2.11, 15.34], [-16.1, 4.75, 16.99], [-13.42, 1.01, 16.99], [-13.92, 4.67, 16.99], [-11.24, 1.09, 16.99], [-13.41, 3.81, 18.63], [-16.09, 1.96, 18.63], [-11.53, 3.65, 18.63], [-14.22, 2.11, 18.63], [-16.1, 4.75, 20.27], [-13.42, 1.01, 20.27], [-13.92, 4.67, 20.27], [-11.24, 1.09, 20.27], [-13.39, 3.79, 21.87], [-16.1, 1.95, 21.84], [-11.5, 3.67, 21.97], [-14.21, 2.09, 21.96], [-16.1, 4.74, 23.66], [-13.4, 0.99, 23.65], [-13.89, 4.67, 23.44], [-11.25, 1.08, 23.5], [-13.41, 3.83, 25.05], [-15.91, 2.14, 24.65], [-11.54, 3.63, 25.53], [-14.23, 2.16, 25.29], [-10.58, 3.5, 37.6], [-8.57, 4.9, 36.51], [-10.58, 2.13, 36.39], [-8.56, 1.92, 36.36], [-10.58, 0.44, 34.95], [-10.58, 3.31, 34.82], [-8.57, 1.91, 33.48], [-10.58, 4.82, 33.47], [-8.57, 4.82, 33.47], [-10.58, 3.38, 32.0], [-10.58, 0.5, 32.0], [-8.56, 4.77, 30.49], [-10.55, 1.91, 30.5], [-8.57, 1.93, 30.57], [-10.48, 0.37, 29.05], [-10.49, 3.3, 28.86], [-8.52, 1.73, 27.62], [-10.73, 4.79, 27.44], [-8.59, 4.66, 26.86], [-10.89, 0.67, 26.33], [-14.61, 3.5, 37.6], [-12.59, 4.9, 36.51], [-14.61, 2.13, 36.39], [-12.59, 1.92, 36.36], [-14.61, 0.44, 34.95], [-14.61, 3.31, 34.82], [-12.6, 1.91, 33.48], [-14.61, 4.82, 33.47], [-12.59, 4.82, 33.47], [-14.61, 3.38, 32.0], [-14.61, 0.5, 32.0], [-12.51, 4.81, 30.61], [-14.6, 1.94, 30.61], [-12.58, 1.94, 30.52], [-14.62, 0.54, 29.1], [-14.68, 3.32, 29.08], [-12.64, 1.89, 27.7], [-14.64, 4.83, 27.84], [-12.6, 4.76, 27.95], [-14.34, 5.02, 26.03], [-2.53, 3.5, 37.6], [-0.52, 4.9, 36.51], [-2.53, 2.13, 36.39], [-0.51, 1.92, 36.36], [-2.53, 0.44, 34.95], [-2.53, 3.31, 34.82], [-0.52, 1.91, 33.48], [-2.53, 4.82, 33.47], [-0.51, 4.82, 33.47], [-2.53, 3.38, 32.0], [-2.53, 0.5, 32.0], [-0.52, 4.82, 30.67], [-2.53, 1.95, 30.62], [-0.51, 1.93, 30.6], [-2.54, 0.51, 29.14], [-2.46, 3.34, 29.1], [-0.56, 1.99, 27.71], [-2.51, 4.87, 27.81], [-0.51, 4.9, 27.83], [-2.7, 5.31, 26.03], [-6.55, 3.5, 37.6], [-4.54, 4.9, 36.51], [-6.56, 2.13, 36.39], [-4.54, 1.92, 36.36], [-6.55, 0.44, 34.95], [-6.55, 3.31, 34.82], [-4.54, 1.91, 33.48], [-6.55, 4.82, 33.47], [-4.54, 4.82, 33.47], [-6.55, 3.38, 32.0], [-6.55, 0.5, 32.0], [-4.63, 4.82, 30.59], [-6.59, 1.92, 30.53], [-4.56, 1.95, 30.59], [-6.61, 0.41, 29.08], [-6.65, 3.36, 28.88], [-4.5, 1.94, 27.87], [-6.4, 4.82, 27.39], [-4.53, 4.74, 27.86], [-6.18, 0.76, 26.33]], "largest_force_eV_per_A": 0.058}, "notes_on_the_results": {"warnings": ["The Fermi level has reached r²SCAN's own conduction band, whose carriers hold it back, so the barriers are less sure. The edges are read just behind the relaxed atoms.", "The joined cell has rearranged, moving an atom of O in BaNbO₃ by 1.3 Å, and another search could end elsewhere."]}, "run_times": ["structure search with the learned potential PET-MAD and D3 (224 atoms): 501 s on 16 vCPUs (Intel Xeon).", "r²SCAN+rVV10 potentials and edges of a bulk crystal in our DFT code (8 atoms): 5 s on 16 vCPUs (AMD EPYC).", "HSE06 band edges of a bulk crystal in our DFT code (8 atoms): 9 s on 16 vCPUs (AMD EPYC).", "r²SCAN+rVV10 relaxation of a slab in our DFT code, 5 runs (80 to 224 atoms): 83 to 3,927 s each on 16 vCPUs (AMD EPYC, Intel Xeon).", "r²SCAN+rVV10 single point of a slab in our DFT code, 5 runs (80 to 224 atoms): 38 to 707 s each on 16 vCPUs (AMD EPYC, Intel Xeon)."]}